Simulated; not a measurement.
{"material": "Fm-3m Au(111) on C2/c Ba₂ZnO₃(010)", "family": "metals on semiconductors and insulators", "design": {"substrate": "Ba2ZnO3", "film": "Au", "fit": 1}, "method": "One abrupt interface between two stoichiometric slabs in vacuum, at 0 K, with the film strained to the substrate. Indices are on the axes of each space group's standard setting. Each crystal was relaxed beforehand in r²SCAN+rVV10 in VASP. The learned potential PET-MAD ranked its faces and endings, and with D3 chose the arrangement, and but for magnetic metals and some other magnets set the film's thinning and inner displacements and each slab's far face, which DFT holds as they are. r²SCAN+rVV10 in our DFT code (PAW, 480 eV, dipole correction) relaxed up to 6 Å on each side of the interface, and the same atoms of each slab alone, for up to three pairs of endings. The values are those of the pair with the highest work of separation less the cost of its two cuts, which is the potential's less what the bare slabs gain in DFT. Band edges are those of the unstrained bulk crystals in HSE06, plus any spin–orbit shift from r²SCAN in VASP, lined up by the atoms' potentials in each slab's middle, and followed to the interface along any field there.", "check_against_measurements": {"summary": "The barriers were compared with published measurements on 249 pairs, whatever face was measured and with a pair's two barriers related by its measured gap, and were 0.45 eV off for electrons and 0.53 for holes (root mean square), with the largest misses on wide gaps. Their differences between two substrates under one metal beat predicting none, though for electrons only narrowly without the gaps of over 5 eV, but those between two metals on one substrate didn't: they were 0.44 eV off against 0.38, though 70% of those measured at 0.2 eV or more had the right sign. The works were compared with those of 62 pairs, mostly from liquid drops on ceramics or glass and then raised by 28% (the median by which the solid metals' calculated surface energies exceed their liquids' measured surface tensions), and were 0.76 J/m² too high on average, most of all on nitrides, SiC and diamond, and their differences were worse than predicting none (1.04 against 0.54 J/m²). The dipole is unchecked. Where two metals' barriers were calculated to differ by 0.65 eV or more, the measured difference was typically a third of that, so a ranking of metals is the calculation's, and may not hold in real contacts. The 25 electron barriers that were calculated at 0.6 eV or less, with 1.5 eV or more for holes, were 0.5 eV too low on average. About a fifth of the library was added after this comparison: most of its magnets, ordered alloys and semimetals, every crystal of over 24 atoms, and those with Pr, Nd or a noble gas. Eleven electron barriers with those metals, seven of them Cr's, were then 0.77 eV off, or 0.43 without Cr on BN, which was 2.2 eV too low. Three more were stopped unfinished.", "properties": {"electron barrier": {"bar": "missed, with an error in a change of substrate of 0.63 eV, against a bar of 0.40 and 1.31 for predicting no change", "least_change_taken_as_resolved": "0.65 eV"}, "hole barrier": {"bar": "missed, with an error in a change of substrate of 0.80 eV, against a bar of 0.40 and 1.71 for predicting no change", "least_change_taken_as_resolved": "0.8 eV"}}, "failed": {"a barrier's change between two metals on one substrate": "an error of 0.44 eV, against a bar of 0.40 and 0.38 for predicting no change", "work of separation": "an error in a change of 1.04 J/m², against a bar of 0.45 and 0.54 for predicting no change"}}, "warnings": ["Nothing tests how far the two crystals would react in time, or whether this interface could be grown. Other faces, endings or oxygen contents can give very different values."], "caution": "Some of these results are doubtful; see the notes after them.", "substrate": {"formula": "Ba2ZnO3", "space_group": "C2/c", "lattice_lengths_A": [5.803, 11.328, 12.557], "face": "(010)", "cells_in_the_ending": 1, "outer_planes_before_relaxing": "Ba₂, O₂ at 0.4 Å, Ba₂O₃ at 1.2 Å, Zn₄O₂ at 2.3 Å", "on_the_relaxed_bare_face": "each element's outermost atom lies at a depth of 0.0 Å for Ba, 0.3 Å for O and 2.2 Å for Zn", "hse06_gap_eV": 4.47, "r2scan_rvv10_gap_without_spin_orbit_coupling_eV": 3.44, "spin_orbit_coupling_included": true, "bare_ionisation_energy_eV": 3.56, "bare_electron_affinity_eV": -0.91}, "film": {"formula": "Au", "space_group": "Fm-3m", "lattice_lengths_A": [4.112, 4.112, 4.112], "face": "(111)", "cells_in_the_ending": 1, "outer_planes_before_relaxing": "Au, Au at 2.4 Å", "note": "The lattice lengths are the unstrained crystal's, and the bare levels the strained film's.", "bare_work_function_eV": 5.27}, "fit": "10 cells of Au(111) on 1 of Ba₂ZnO₃(010), with [01-1] along [100], in 72.7 Å² and 146 atoms; the film is strained by +2.5% and −3.0% in the plane and +0.4% along its normal", "values": {"electron_barrier_eV": 3.63, "hole_barrier_eV": 0.84, "work_of_separation_J_per_m2": 0.66, "shortest_distance_across_A": 3.04, "interface_dipole_eV": 2.54}, "standard_errors": {}, "definitions": {"electron_barrier_eV": "The substrate's conduction edge less the Fermi level.", "hole_barrier_eV": "The Fermi level less the substrate's valence edge.", "work_of_separation_J_per_m2": "The energy to part the interface into two relaxed slabs, with the film still strained.", "shortest_distance_across_A": "The shortest distance between an atom of the substrate and one of the film.", "interface_dipole_eV": "How far joining raises the film's levels against the substrate's, from where a common vacuum level puts them."}, "search": ["the learned potential PET-MAD, with D3's dispersion, relaxed 32 placings, and has a work of separation of 0.68 J/m² for this one", "Ba₂ZnO₃ ends, before relaxing and in one cell of its face, in Ba₂, O₂ at 0.4 Å, Ba₂O₃ at 1.2 Å, Zn₄O₂ at 2.3 Å"], "other_endings": [], "bonding": "shortest distance across 3.04 Å (Au–O, the film's atom first); contacts within 1.17 times their covalent radii and 0.7 Å of both atoms' shortest: Au–Ba 12.4 per nm² at 3.15–4.01 Å", "structure": {"cell_A": [[5.803, 0.0, 0.0], [0.759, 12.534, 0.0], [0.0, 0.0, 48.0]], "symbols": "Ba Ba O O Ba Ba O O O O Zn Zn Zn Zn O O O O Ba Ba O O Ba Ba Ba Ba O O Ba Ba O O O O Zn Zn Zn Zn O O O O Ba Ba O O Ba Ba Ba Ba O O Ba Ba O O O O Zn Zn Zn Zn O O O O Ba Ba O O Ba Ba Ba Ba O O Ba Ba O O O O Zn Zn Zn Zn O O O O Ba Ba O O Ba Ba Au Au Au Au Au Au Au Au Au Au Au Au Au Au Au Au Au Au Au Au Au Au Au Au Au Au Au Au Au Au Au Au Au Au Au Au Au Au Au Au Au Au Au Au Au Au Au Au Au Au", "substrate_atoms": 96, "positions_from_the_learned_potential_A": [[4.8, 8.13, 6.98], [2.13, 10.67, 6.98], [5.46, 10.81, 7.3], [1.47, 7.99, 7.3], [4.39, 0.98, 7.94], [1.78, 5.28, 7.94], [4.56, 5.95, 8.15], [1.62, 0.32, 8.15], [5.99, 3.13, 8.38], [3.47, 9.4, 9.11], [5.12, 10.5, 9.21], [1.83, 8.3, 9.21], [1.49, 1.99, 9.19], [4.68, 4.27, 9.19], [3.09, 3.13, 9.23], [0.57, 9.4, 10.32], [1.91, 6.65, 10.25], [5.03, 12.15, 10.25], [2.2, 11.62, 10.45], [4.74, 7.18, 10.45], [1.23, 1.63, 11.17], [4.94, 4.63, 11.17], [1.79, 4.32, 11.5], [4.4, 1.94, 11.5], [1.84, 8.18, 12.56], [5.1, 10.62, 12.56], [2.5, 10.87, 12.95], [4.44, 7.93, 12.95], [1.46, 0.94, 13.71], [4.72, 5.32, 13.71], [1.68, 5.84, 13.77], [4.51, 0.43, 13.77], [3.09, 3.13, 13.81], [0.57, 9.4, 14.86], [2.21, 10.49, 14.87], [4.73, 8.31, 14.87], [4.35, 2.05, 14.91], [1.83, 4.22, 14.91], [5.99, 3.13, 14.92], [3.47, 9.4, 15.97], [4.89, 6.7, 16.01], [2.06, 12.1, 16.01], [5.1, 11.59, 16.07], [1.84, 7.21, 16.07], [4.06, 1.67, 16.83], [2.12, 4.6, 16.83], [4.72, 4.35, 17.22], [1.46, 1.91, 17.22], [4.74, 8.18, 18.23], [2.2, 10.62, 18.23], [5.4, 10.87, 18.62], [1.54, 7.93, 18.62], [4.36, 0.94, 19.38], [1.82, 5.32, 19.38], [4.58, 5.84, 19.44], [1.61, 0.43, 19.44], [5.99, 3.13, 19.48], [3.47, 9.4, 20.52], [5.11, 10.49, 20.53], [1.83, 8.31, 20.53], [1.45, 2.05, 20.58], [4.73, 4.22, 20.58], [3.09, 3.13, 20.59], [0.57, 9.4, 21.63], [1.98, 6.7, 21.67], [4.96, 12.1, 21.67], [2.2, 11.59, 21.73], [4.74, 7.21, 21.73], [1.16, 1.67, 22.49], [5.02, 4.6, 22.49], [1.82, 4.35, 22.88], [4.36, 1.91, 22.88], [1.87, 8.2, 24.02], [5.07, 10.6, 24.03], [2.4, 10.91, 24.23], [4.54, 7.9, 24.23], [1.47, 0.92, 25.03], [4.71, 5.36, 25.02], [1.74, 5.88, 25.11], [4.41, 0.39, 25.13], [3.1, 3.14, 25.08], [0.59, 9.38, 26.22], [2.15, 10.56, 26.24], [4.8, 8.26, 26.24], [4.36, 2.02, 26.2], [1.82, 4.25, 26.18], [0.19, 3.13, 26.2], [3.49, 9.42, 27.0], [4.91, 6.62, 27.26], [2.0, 12.2, 27.27], [5.07, 11.52, 27.68], [1.88, 7.3, 27.67], [4.03, 1.7, 28.08], [2.17, 4.58, 28.05], [4.66, 4.41, 28.43], [1.51, 1.88, 28.42], [0.85, 9.87, 41.02], [2.33, 9.03, 38.58], [0.91, 8.2, 36.2], [0.78, 9.86, 33.78], [2.22, 9.03, 31.27], [1.12, 4.86, 41.02], [2.61, 4.02, 38.58], [1.19, 3.19, 36.2], [1.06, 4.88, 33.84], [2.49, 4.03, 31.4], [5.34, 7.37, 41.02], [1.02, 6.53, 38.58], [5.4, 5.7, 36.2], [5.26, 7.38, 33.79], [0.88, 6.54, 31.33], [3.75, 9.87, 41.02], [5.23, 9.03, 38.58], [3.81, 8.2, 36.2], [3.7, 9.86, 33.77], [5.12, 9.04, 31.27], [5.62, 2.35, 41.02], [1.29, 1.51, 38.58], [5.68, 0.68, 36.2], [5.55, 2.33, 33.86], [1.21, 1.46, 31.56], [4.03, 4.86, 41.02], [5.51, 4.02, 38.58], [4.09, 3.19, 36.2], [3.94, 4.9, 33.83], [5.42, 4.0, 31.54], [2.44, 7.37, 41.02], [3.92, 6.53, 38.58], [2.5, 5.7, 36.2], [2.36, 7.39, 33.79], [3.78, 6.56, 31.34], [5.06, 12.38, 41.02], [0.74, 11.54, 38.58], [5.13, 10.71, 36.2], [5.01, 12.36, 33.77], [6.46, 11.51, 31.29], [2.71, 2.35, 41.02], [4.2, 1.51, 38.58], [2.78, 0.68, 36.2], [2.68, 2.35, 33.82], [4.12, 1.49, 31.28], [2.16, 12.38, 41.02], [3.64, 11.54, 38.58], [2.23, 10.71, 36.2], [2.12, 12.32, 33.84], [3.56, 11.52, 31.29]], "relaxed_positions_A": [[4.8, 8.13, 6.98], [2.13, 10.67, 6.98], [5.46, 10.81, 7.3], [1.47, 7.99, 7.3], [4.39, 0.98, 7.94], [1.78, 5.28, 7.94], [4.56, 5.95, 8.15], [1.62, 0.32, 8.15], [5.99, 3.13, 8.38], [3.47, 9.4, 9.11], [5.12, 10.5, 9.21], [1.83, 8.3, 9.21], [1.49, 1.99, 9.19], [4.68, 4.27, 9.19], [3.09, 3.13, 9.23], [0.57, 9.4, 10.32], [1.91, 6.65, 10.25], [5.03, 12.15, 10.25], [2.2, 11.62, 10.45], [4.74, 7.18, 10.45], [1.23, 1.63, 11.17], [4.94, 4.63, 11.17], [1.79, 4.32, 11.5], [4.4, 1.94, 11.5], [1.84, 8.18, 12.56], [5.1, 10.62, 12.56], [2.5, 10.87, 12.95], [4.44, 7.93, 12.95], [1.46, 0.94, 13.71], [4.72, 5.32, 13.71], [1.68, 5.84, 13.77], [4.51, 0.43, 13.77], [3.09, 3.13, 13.81], [0.57, 9.4, 14.86], [2.21, 10.49, 14.87], [4.73, 8.31, 14.87], [4.35, 2.05, 14.91], [1.83, 4.22, 14.91], [5.99, 3.13, 14.92], [3.47, 9.4, 15.97], [4.89, 6.7, 16.01], [2.06, 12.1, 16.01], [5.1, 11.59, 16.07], [1.84, 7.21, 16.07], [4.06, 1.67, 16.83], [2.12, 4.6, 16.83], [4.72, 4.35, 17.22], [1.46, 1.91, 17.22], [4.74, 8.18, 18.23], [2.2, 10.62, 18.23], [5.4, 10.87, 18.62], [1.54, 7.93, 18.62], [4.36, 0.94, 19.38], [1.82, 5.32, 19.38], [4.58, 5.84, 19.44], [1.61, 0.43, 19.44], [5.99, 3.13, 19.48], [3.47, 9.4, 20.52], [5.11, 10.49, 20.53], [1.83, 8.31, 20.53], [1.45, 2.05, 20.58], [4.73, 4.22, 20.58], [3.09, 3.13, 20.59], [0.57, 9.4, 21.63], [1.98, 6.7, 21.67], [4.96, 12.1, 21.67], [2.2, 11.59, 21.73], [4.74, 7.21, 21.73], [1.16, 1.67, 22.49], [5.02, 4.6, 22.49], [1.82, 4.35, 22.88], [4.36, 1.91, 22.88], [1.87, 8.19, 23.97], [5.07, 10.61, 23.98], [2.39, 10.89, 24.27], [4.55, 7.92, 24.27], [1.47, 0.91, 25.01], [4.72, 5.36, 25.01], [1.76, 5.9, 25.18], [4.41, 0.37, 25.2], [3.09, 3.13, 25.14], [0.58, 9.4, 26.23], [2.15, 10.55, 26.24], [4.79, 8.26, 26.24], [4.36, 2.02, 26.23], [1.82, 4.25, 26.21], [0.19, 3.14, 26.23], [3.48, 9.41, 27.02], [4.9, 6.64, 27.28], [2.03, 12.18, 27.27], [5.09, 11.56, 27.68], [1.87, 7.25, 27.67], [4.07, 1.71, 28.14], [2.14, 4.56, 28.1], [4.66, 4.42, 28.42], [1.51, 1.89, 28.4], [0.85, 9.86, 40.91], [2.33, 9.02, 38.47], [0.91, 8.19, 36.09], [0.78, 9.86, 33.7], [2.22, 9.03, 31.25], [1.12, 4.84, 40.91], [2.6, 4.0, 38.47], [1.19, 3.17, 36.09], [1.07, 4.88, 33.76], [2.48, 4.03, 31.33], [5.34, 7.35, 40.91], [1.01, 6.51, 38.47], [5.4, 5.68, 36.09], [5.26, 7.38, 33.72], [0.87, 6.54, 31.3], [3.75, 9.86, 40.91], [5.23, 9.02, 38.47], [3.81, 8.19, 36.09], [3.7, 9.86, 33.7], [5.12, 9.04, 31.22], [5.61, 2.34, 40.91], [1.29, 1.5, 38.47], [5.68, 0.67, 36.09], [5.55, 2.32, 33.78], [1.19, 1.47, 31.51], [4.02, 4.84, 40.91], [5.51, 4.0, 38.47], [4.09, 3.17, 36.09], [3.94, 4.89, 33.75], [5.41, 3.99, 31.49], [2.43, 7.35, 40.91], [3.92, 6.51, 38.47], [2.5, 5.68, 36.09], [2.36, 7.39, 33.72], [3.78, 6.56, 31.3], [5.06, 12.36, 40.91], [0.74, 11.52, 38.47], [5.12, 10.69, 36.09], [5.02, 12.36, 33.68], [6.46, 11.51, 31.26], [2.71, 2.34, 40.91], [4.19, 1.5, 38.47], [2.78, 0.67, 36.09], [2.7, 2.34, 33.73], [4.11, 1.49, 31.18], [2.16, 12.36, 40.91], [3.64, 11.52, 38.47], [2.22, 10.69, 36.09], [2.13, 12.32, 33.76], [3.55, 11.52, 31.26]], "largest_force_eV_per_A": 0.037}, "notes_on_the_results": {"known_limit": "Against measurements of liquid metals on crystals with a gap, this method's works of separation did worse than predicting no change. They are those of ideal, clean faces, and can be many times the measured ones, above all on diamond, SiC and nitrides. Our DFT code often warns that a k-mesh, which is shifted off Γ, lacks the crystal's symmetry. For 107 bulk crystals with that warning, the HSE06 gaps were within 0.1 eV of VASP's. Its effect on the slabs is untested. ", "warnings": ["The slab of Ba₂ZnO₃ carries a field, by which its levels are put 0.20 eV higher at the interface than in its middle. The values are less sure for that.", "Alone, the slab of Ba₂ZnO₃ has states deep in its gap, as a face that isn't fully reconstructed does. Its bare levels, the dipole and the work may therefore be far from a real surface's, and so may the line-up where the crystals hardly bond."]}, "run_times": ["structure search with the learned potential PET-MAD and D3 (146 atoms): 169 s on 16 vCPUs (AMD EPYC).", "r²SCAN+rVV10 potentials and edges of a bulk crystal in our DFT code (24 atoms): 14 s on 16 vCPUs (AMD EPYC).", "HSE06 band edges of a bulk crystal in our DFT code (24 atoms): 9 s on 60 vCPUs (AMD EPYC).", "r²SCAN+rVV10 relaxation of a slab in our DFT code, 3 runs (50 to 146 atoms): 82 to 1,212 s each on 16 vCPUs (AMD EPYC, Intel Xeon).", "r²SCAN+rVV10 single point of a slab in our DFT code (146 atoms): 639 s on 60 vCPUs (AMD EPYC).", "r²SCAN+rVV10 single point of a slab in our DFT code, 2 runs (50 to 96 atoms): 129 to 210 s each on 16 vCPUs (AMD EPYC)."]}